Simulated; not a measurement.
{"formula": "La3Ga4Ge", "space_group": "I4/mcm", "property": "orbital make-up of the electronic states", "method": {"name": "r²SCAN, with Löwdin's projections of the states", "program": "our DFT code", "known_error": "In our tests on 61 crystals, our DFT code and VASP agreed within 0.05 eV on a centre and 1 point on a share nine times in ten, but another choice of orbitals often changes a share by 10 to 60% of itself, and typically moves a centre by 0.1 eV, or by 0.3 for an early metal's d and 0.7 for a metal's p."}, "notes": ["Our DFT code projects the states on free atoms' orbitals, made orthogonal by Löwdin's method, and our own script averages over energy, so counts and shares are approximate.", "A shell's centre is the mean energy of the middle 80% of its filled states, over all its element's atoms, and its marks are the means around their 10% and 90% points. Its count includes its share of the bonds, so a formally empty shell has one too.", "Energies are from the Fermi level, and states are counted down to −12 eV, or −17 for La 5d, Ga 4s, Ga 4p, Ge 4s and Ge 4p. A shell may have gaps between its marks, so its centre is a mean and needn't be a level. Weight in a distant band can pull a mark far out, and the centre too.", "Densities of states are of both spins, and are converged to about 5%, except beside narrow peaks and in dips. Those at the Fermi level are averaged over about 0.1 eV, so beside a steep edge they take in its tail.", "The rest of the states lies in shells that aren't named, such as most elements' outer s, or in no orbital, as between the atoms. Most metals' empty p shells aren't projected on, so their neighbours' counts and shares take in part of that weight.", "The d shell of La is wide enough to take in part of the neighbours' states, so its weight in the filled states and at the Fermi level can be too high.", "The f shell of La is empty in the free atom, so its count is mixed in from other states, and its weight in the filled states and at the Fermi level depends much on the projection."], "values": {"filled_shells": {"La 5d": {"electrons_per_atom": 2.1, "centre_eV": -1.8, "lower_mark_eV": -6.5, "upper_mark_eV": -0.3}, "La 4f": {"electrons_per_atom": 0.1, "centre_eV": -1.09, "lower_mark_eV": -4.4, "upper_mark_eV": -0.1}, "Ga 4s": {"electrons_per_atom": 1.1, "centre_eV": -5.87, "lower_mark_eV": -8.5, "upper_mark_eV": -2.9}, "Ga 4p": {"electrons_per_atom": 2.1, "centre_eV": -2.19, "lower_mark_eV": -7.6, "upper_mark_eV": -0.5}, "Ge 4s": {"electrons_per_atom": 1.4, "centre_eV": -7.49, "lower_mark_eV": -7.9, "upper_mark_eV": -6.3}, "Ge 4p": {"electrons_per_atom": 2.8, "centre_eV": -1.3, "lower_mark_eV": -4.9, "upper_mark_eV": -0.3}}, "states_at_the_fermi_level_per_eV_per_atom": 0.53, "mean_states_per_eV_per_atom_in_ranges_from_the_fermi_level": {"−1.5 to 0 eV": 0.89, "−0.3 to 0 eV": 0.58, "0 to 0.3 eV": 0.52, "0 to 1.5 eV": 0.42}, "shares_at_the_fermi_level_percent": {"La 5d": 42, "Ga 4p": 30, "Ge 4p": 16, "La 4f": 6, "Ga 4s": 2, "the rest": 3}, "states_at_the_fermi_level_per_eV_per_atom_of_its_element": {"La 5d": 0.6, "La 4f": 0.09, "Ga 4s": 0.022, "Ga 4p": 0.32, "Ge 4s": 0.007, "Ge 4p": 0.7}}, "structure": {"cell": {"a": 8.236, "c": 11.733}, "sites": [["La", "4a", 0, 0, 0.25], ["La", "8h", 0.1617, 0.6617, 0], ["Ga", "16l", 0.1419, 0.6419, 0.2983], ["Ge", "4c", 0, 0, 0]], "relaxed_in": "r²SCAN", "starting_structure": "a guess, made by putting other elements into another crystal's structure, and relaxing or resizing it with learned potentials"}, "ground_state": {"method": "r²SCAN", "program": "our DFT code", "energy_above_hull_meV_per_atom": 94, "magnetic_order": "none"}, "notes_on_the_results": {"notes": ["Within 1.5 eV of the Fermi level the density of states, per eV and atom and averaged over about 0.1 eV, is highest (1.34) at −1.10 eV. It stays above half of that from −1.33 to −0.38 eV. Within 1.5 eV of the Fermi level it is lowest (0.14) at +0.90 eV."]}, "run_times": {"this_property": ["Our DFT code, r²SCAN single point with density of states (16 atoms, 6×6×6 k-mesh, 11×11×11 k-mesh for the density of states): 83 s on 16 vCPUs (Intel Xeon)."]}}